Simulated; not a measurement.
{"formula": "Hf2Mn2Al", "space_group": "P4/mbm", "property": "Bader charges", "method": {"name": "r²SCAN, with Bader's analysis of the density", "program": "our DFT code", "known_error": "In our tests on over 100 crystals, our DFT code's and VASP's mean charges of an element differed by 0.01 e in the median, and by about 0.3 e at most, in perchlorates, where our DFT code's match a calculation with all the electrons."}, "notes": ["A Bader charge is not an oxidation state: in a salt it's usually smaller, and in an alloy it also counts how the atoms share the space.", "Our own script averages the atoms' charges, and gives any maximum of the density on a bond between two like atoms of a non-metal or metalloid to those atoms.", "Electrons between the atoms, as in an electride, count as an atom's unless the density has a maximum there.", "The values leave out spin–orbit coupling.", "The remaining notes are on the crystal's structure and ground state.", "r²SCAN can give a metal moments that are too large, or that the real one lacks, and can choose the wrong order.", "r²SCAN's large moments on Mn made several metals' volumes over 5% too large in our tests."], "structure": {"cell": {"a": 6.903, "c": 3.653}, "sites": [["Hf", "4g", 0.1691, 0.6691, 0], ["Mn", "4h", 0.3696, 0.8696, 0.5], ["Al", "2b", 0, 0, 0.5]], "relaxed_in": "r²SCAN", "starting_structure": "a guess, made by putting other elements into a known structure and scaling its cell"}, "values": {"mean_charges_e": {"Hf": 1.15, "Mn": -1.15, "Al": -0.02}, "mean_basin_volumes_Å3": {"Hf": 16.0, "Mn": 18.8, "Al": 17.4}}, "ground_state": {"method": "r²SCAN", "program": "our DFT code", "energy_above_hull_meV_per_atom": 129, "magnetic_order": "ferromagnetic"}, "run_times": {"this_property": ["Our DFT code, r²SCAN single point with Bader charges (10 atoms, 504 k-points, spin-polarised): 2.9 min on 4 vCPUs (Intel Xeon)."]}}